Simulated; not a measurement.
{"film": "amorphous In–Zn oxide (In:Zn = 2:1)", "defect": "one F in place of an O", "series": "F atoms in place of O in amorphous In–Zn oxide (In:Zn = 2:1), from site to site", "method": "Plane-wave PAW DFT in our DFT code, at the one k-point (¼, ¼, ¼) and at the film's own fixed lattice. r²SCAN found the structures, with the middle of a smooth cutoff at 330 eV in the searches and then at 540 eV. HSE06, DD-PBE0 and HISS are single points at those structures, at 510 eV. DD-PBE0 has 1/ε∞ = 0.246 of exact exchange, by the film's calculated ε∞, and HISS is a double range-separated hybrid. An even number of electrons was relaxed without spin, and then tested for a lower magnetic state in r²SCAN, but not in the hybrids. \"HSE06, relaxed\" is no single point, but has each structure converged again in HSE06. At each charge DFT relaxed starting structures about the site. Where a first round of those gave a form of the wanted sort, with an even number of electrons, a learned potential proposed more. The lowest form of that sort was taken, which needn't be the lowest in the cell. Where hops were searched, it then settled, step by step, into any lower minimum that it reaches with its charge kept, either over less than 0.2 eV or, if that minimum is no hop away, by a way no higher than its lowest hop. The film wasn't annealed about it. At +1 it's the ion F⁻ at the chosen O's site, or within 2.5 Å of it. At −1, r²SCAN searched for a form that traps two further electrons on metals, of which one lies within 4.2 Å of that site or of the ion. Where there is none, or the level (+1/−1) lies over the conduction edge, it's a shallow donor as far as this search shows, and any such trap is at most metastable. Its starts had the ion at or beside its site, so that form and level are for an ion that has had no time to diffuse away. Parting into a neutral vacancy and a distant ion is often lower, and is estimated apart, where both were calculated. That adds the vacancy's formation energy to that of the added ion that is its cell's lowest in r²SCAN, with no interaction or barrier. Charge 0 wasn't searched, since all three traps of one electron that we tested gave it to the band in a larger cell. A hop moves the defect by over 1.5 Å, or changes which anions are bonded to each other. It keeps its charge all the way, and in r²SCAN has a barrier back of at least 0.15 eV. Ways on which the charge leaves for a band weren't aimed at, and don't count. A move of under 2.5 Å counts only if the ion both loses a metal and gains one. Changing places with an O was hardly searched. A hop may only cross the void that it's in, and leaving that can take several times as much, so the lowest doesn't show how mobile it is. Its hops were aimed at places between the film's atoms. Most leave its own site vacant, though an O may move in. Those by way of a second vacancy, which may be far lower, weren't searched. A hop's barrier is r²SCAN's highest saddle over the start, with no zero-point energy or correction for images. Where it has several, those within 0.1 eV of that one were tested too, and some lower ones, as where its prefactor is large. Its rate adds the waiting time over any of them that lengthens the wait by a quarter or more in some method. An untested one may still be the slowest. A rate is along that one way, and counts no time in any minimum but the start. A hop's end may fall further. A single hop may be undone, so these aren't the activation energies of diffusion. Climbing-image nudged elastic bands (NEBs) ran towards the likeliest neighbouring minima. A saddle was sought at each hump, and any that converged was relaxed down both sides, until saddles, or NEBs with no hump, joined the two ends, or a few rounds had run. The lowest hops found are given, with each sort of end in turn. Rates are from harmonic transition-state theory with quantum modes and no thermal expansion, times Skodje and Truhlar's tunnelling factor for a parabolic barrier. A prefactor is one saddle's rate divided by exp(−barrier/kT), so it includes the zero-point energy, which the barrier leaves out. Every method's rate has r²SCAN's prefactor, in which any other mode within 15 cm⁻¹ of zero counts as 15. The modes are the whole cell's, at the lower cutoff. Structures and charges are r²SCAN's. A way that was still unjoined after a few rounds of NEBs was dropped, unless those put it under every joined hop, in which case more were run. In, Ga and Zn count as bonded to O, F or N within 2.65, 2.35 and 2.5 Å, and to Cl within 0.35 more. Two anions are bonded within 2.1 Å, or 2.3 with Cl. A metal's count of O leaves out an added O₂. Its bond to O is broken or made if it passes that length by 0.15 Å on both sides.", "film's_making": "The film is modelled by 8 cubic, periodic and stoichiometric cells of 168 atoms, with no surface and no hydrogen of their own. A learned potential cooled each from a melt, at 30 K/ps from 1,900 to 700 K, at no pressure. Most compositions were cooled more slowly, but those like this one then tend to crystallise. r²SCAN relaxed the cells to zero pressure, though a cube keeps a shear stress of about 1 GPa, and aged them: it put a vacancy (neutral, and +2) or a proton at each O, or a hydride beside each metal atom, relaxed, undid that and relaxed again, and kept any form that was over 0.04 eV lower with no O–O or metal–metal bond. A wider search can still find lower ones. A sputtered or ALD film isn't made so, and its structure may differ.", "known_errors": "At 14 sites of seven such defects in two compositions, r²SCAN's search was repeated with about twice the starts and paths. Two, of F and Cl in an O's place, found lower starts and hadn't ended. Of the others' 14 lowest barriers, eight stayed within 0.05 eV, and six fell, by 3 to 23%, so a lower hop is often missed. Converged again in cells four times as large, in r²SCAN at the lower cutoff, 13 barriers moved by 0.06 eV (root mean square; 4% of their mean), and one of them by about 20%. Another, which moves 26 atoms, didn't converge there. At the same structures, 94 r²SCAN barriers, none of them O₂'s, differed in VASP by 0.05 eV (root mean square; 4% of their mean), and the oxide ion's by 9%. Against the RPA at the same structures, 131 barriers of F, Cl, N₂ and the oxide ion differed by 8% in r²SCAN, 4% in HSE06, 5% in DD-PBE0 and 14% in HISS (root mean squares, over their mean of 1.3 eV). These defects' prefactors weren't tested, and nor was the harmonic approximation.", "lab_check": "We know of no measured barrier or rate that is surely this defect's, so these values are unchecked.", "cell": {"atoms": "In48 Zn24 O96", "side_Å": 13.02, "film's_density_g/cm³": 6.48}, "site": "cell 4, site 82 (In2Zn2), an O that was chosen at random, apart from its cell's others", "charges": [{"charge": "+1", "start": {"it_is": "a fluoride ion", "its_anions": [{"atom": "F", "its_metals_(and_how_many_O_each_has)": "Zn at 2.20 Å (3 O), In at 2.23 Å (5 O), Zn at 2.48 Å (4 O), In at 2.55 Å (5 O)", "Bader_charge_e": -0.81}]}, "search": "18 relaxations at neighbouring places, 17 NEBs and 18 saddles, some of which may be the same", "hops": [{"hop": "F moves to another place", "its_move_Å": 2.89, "its_metals": {"kept": "Zn", "lost": "In2Zn", "gained": "Zn2"}, "from_its_site_at_the_start_and_the_end_Å": [0.1, 2.7], "an_O_ends_within_1_Å_of_where_it_was": false, "saddles_on_the_way": 2, "film's_change": {"furthest_move": "F by 2.89 Å", "move_over_0.5_Å": "1 F and 6 O", "bonds_broken": "6 In–O and 1 Zn–O", "bonds_made": "1 In–O and 4 Zn–O"}, "saddle": {"its_unstable_mode_moves_most": "F", "its_anions": [{"atom": "F", "its_metals_(and_how_many_O_each_has)": "Zn at 2.01 Å (4 O), In at 2.41 Å (5 O)", "Bader_charge_e": -0.81}], "atoms_within_3.5_Å_of_the_moving_F_xyz": "F 0.00 0.00 0.00; Zn 1.32 0.95 -1.18; In -0.11 -1.84 1.56; O 0.28 0.03 2.48; Zn -0.84 1.58 1.80; O 0.24 -0.64 -2.55; O -1.99 -1.84 0.57; O 2.25 1.61 0.49; Zn -1.69 2.05 -1.13; O 0.03 2.19 -2.00; Zn 2.16 0.39 2.03; O 0.64 -3.06 0.08; In 0.26 -2.54 -1.85; Zn -3.13 -0.45 -0.01; O -2.71 0.48 -1.65; O -1.65 2.91 0.63", "imaginary_wavenumber_cm⁻¹": 122}, "end": {"it_is": "a fluoride ion", "its_anions": [{"atom": "F", "its_metals_(and_how_many_O_each_has)": "Zn at 2.00 Å (4 O), Zn at 2.17 Å (4 O), Zn at 2.18 Å (4 O)", "Bader_charge_e": -0.8}]}, "end_over_the_start_eV": {"r²SCAN": 1.17, "HSE06": 1.06, "DD-PBE0": 1.06, "HISS": 0.99, "HSE06, relaxed": 1.04}, "barrier_eV": {"r²SCAN": 1.42, "HSE06": 1.33, "DD-PBE0": 1.33, "HISS": 1.28, "HSE06, relaxed": 1.31}, "barrier's_range_across_methods": {"eV": 0.15, "percent_of_their_mean": 11}, "zero-point_change_eV": 0.01, "rates": {"100 °C": {"prefactor_THz": 24.0, "log10_of_the_rate_per_second": {"r²SCAN": -5.9, "HSE06": -4.6, "DD-PBE0": -4.7, "HISS": -3.9, "HSE06, relaxed": -4.4}, "range_in_decades": 2.0}, "250 °C": {"prefactor_THz": 28.0, "log10_of_the_rate_per_second": {"r²SCAN": -0.3, "HSE06": 0.6, "DD-PBE0": 0.6, "HISS": 1.1, "HSE06, relaxed": 0.8}, "range_in_decades": 1.4}, "400 °C": {"prefactor_THz": 30.0, "log10_of_the_rate_per_second": {"r²SCAN": 2.8, "HSE06": 3.5, "DD-PBE0": 3.5, "HISS": 3.9, "HSE06, relaxed": 3.6}, "range_in_decades": 1.1}}}], "barriers_of_the_other_hops_that_were_found,_in_r²SCAN_at_the_lower_cutoff_eV": [1.55, 1.62]}], "note_on_the_runs": "A run of rough relaxations has up to four, with the time of all and the steps of the longest.", "run_times": ["rough r²SCAN relaxations of a search, in our DFT code, 5 runs (168 atoms): 479 to 860 s each on 4 vCPUs (AMD EPYC, Intel Xeon).", "rough r²SCAN bands, with their saddles and descents, in our DFT code, 17 runs (168 atoms): 370 to 2,769 s each on 4 vCPUs (AMD EPYC, AMD EPYC 9755, Intel Xeon).", "r²SCAN saddle search and single point, in our DFT code (168 atoms): 307 s on 8 vCPUs (Intel Xeon).", "single points in HSE06, DD-PBE0, HISS, with the search for lower states, in our DFT code, 2 runs (168 atoms): 43 to 49 s each on one H100.", "HSE06 saddle search and single point, in our DFT code (168 atoms): 33 s on one H100.", "r²SCAN relaxation and single point, in our DFT code (168 atoms): 264 s on 8 vCPUs (Intel Xeon).", "HSE06 relaxation and single point, in our DFT code (168 atoms): 24 s on one H100.", "the whole cell's rough r²SCAN force constants, by finite differences, in our DFT code, 2 runs (168 atoms): 189 to 193 s each on one H100."]}